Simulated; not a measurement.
{"formula": "Zr9Mo4Ir", "space_group": "P6_3/mmc", "property": "orbital make-up of the electronic states", "method": {"name": "r²SCAN, with Löwdin's projections of the states", "program": "our DFT code", "known_error": "In our tests on 61 crystals, our DFT code and VASP agreed within 0.05 eV on a centre and 1 point on a share nine times in ten, but another choice of orbitals often changes a share by 10 to 60% of itself, and typically moves a centre by 0.1 eV, or by 0.3 for an early metal's d and 0.7 for a metal's p."}, "notes": ["Our DFT code projects the states on free atoms' orbitals, made orthogonal by Löwdin's method, and our own script averages over energy, so counts and shares are approximate.", "A shell's centre is the mean energy of the middle 80% of its filled states, over all its element's atoms, and its marks are the means around their 10% and 90% points. Its count includes its share of the bonds, so a formally empty shell has one too.", "Energies are from the Fermi level, and states are counted down to −12 eV, or −17 for Zr 4d and Mo 4d. A shell may have gaps between its marks, so its centre is a mean and needn't be a level. Weight in a distant band can pull a mark far out, and the centre too.", "Densities of states are of both spins, and are converged to about 5%, except beside narrow peaks and in dips. Those at the Fermi level are averaged over about 0.1 eV, so beside a steep edge they take in its tail.", "The rest of the states lies in shells that aren't named, such as most elements' outer s, or in no orbital, as between the atoms. Most metals' empty p shells aren't projected on, so their neighbours' counts and shares take in part of that weight.", "These states are calculated without spin–orbit coupling, which would split Ir 5d."], "values": {"filled_shells": {"Zr 4d": {"electrons_per_atom": 3.0, "centre_eV": -1.63, "lower_mark_eV": -3.7, "upper_mark_eV": -0.4}, "Mo 4d": {"electrons_per_atom": 5.3, "centre_eV": -2.0, "lower_mark_eV": -3.6, "upper_mark_eV": -0.6}, "Ir 5d": {"electrons_per_atom": 8.0, "centre_eV": -3.56, "lower_mark_eV": -4.0, "upper_mark_eV": -1.9}}, "states_at_the_fermi_level_per_eV_per_atom": 0.91, "mean_states_per_eV_per_atom_in_ranges_from_the_fermi_level": {"−1.5 to 0 eV": 1.21, "−0.3 to 0 eV": 0.91, "0 to 0.3 eV": 0.92, "0 to 1.5 eV": 0.99}, "shares_at_the_fermi_level_percent": {"Zr 4d": 57, "Mo 4d": 23, "Ir 5d": 2, "the rest": 17}, "states_at_the_fermi_level_per_eV_per_atom_of_its_element": {"Zr 4d": 0.8, "Mo 4d": 0.75, "Ir 5d": 0.29}}, "structure": {"cell": {"a": 8.873, "c": 8.466}, "sites": [["Zr", "6h", 0.5427, 0.0854, 0.25], ["Zr", "12k", 0.1978, 0.3956, 0.0542], ["Mo", "2a", 0, 0, 0], ["Mo", "6h", 0.8909, 0.7818, 0.25], ["Ir", "2c", "1/3", "2/3", 0.25]], "relaxed_in": "r²SCAN", "starting_structure": "a guess, made by putting other elements into another crystal's structure, and relaxing or resizing it with learned potentials"}, "ground_state": {"method": "r²SCAN", "program": "our DFT code", "energy_above_hull_meV_per_atom": 19, "magnetic_order": "none"}, "notes_on_the_results": {"notes": ["Within 1.5 eV of the Fermi level the density of states, per eV and atom and averaged over about 0.1 eV, is highest (1.53) at the lower end of that range. Within 1.5 eV of the Fermi level it is lowest (0.68) at +0.35 eV."]}, "run_times": {"this_property": ["Our DFT code, r²SCAN single point with density of states (28 atoms, 5×5×5 k-mesh, 648-point k-mesh for the density of states): 2.1 min on 16 vCPUs (Intel Xeon)."]}}